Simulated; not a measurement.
{"formula": "La8CoIn3", "space_group": "P6_3mc", "property": "orbital make-up of the electronic states", "method": {"name": "r²SCAN, with Löwdin's projections of the states", "program": "our DFT code", "known_error": "In our tests on 61 crystals, our DFT code and VASP agreed within 0.05 eV on a centre and 1 point on a share nine times in ten, but another choice of orbitals often changes a share by 10 to 60% of itself, and typically moves a centre by 0.1 eV, or by 0.3 for an early metal's d and 0.7 for a metal's p."}, "notes": ["Our DFT code projects the states on free atoms' orbitals, made orthogonal by Löwdin's method, and our own script averages over energy, so counts and shares are approximate.", "A shell's centre is the mean energy of the middle 80% of its filled states, over all its element's atoms, and its marks are the means around their 10% and 90% points. Its count includes its share of the bonds, so a formally empty shell has one too.", "Energies are from the Fermi level, and states are counted down to −12 eV, or −17 for La 5d, In 5s and In 5p. A shell may have gaps between its marks, so its centre is a mean and needn't be a level. Weight in a distant band can pull a mark far out, and the centre too.", "Densities of states are of both spins, and are converged to about 5%, except beside narrow peaks and in dips. Those at the Fermi level are averaged over about 0.1 eV, so beside a steep edge they take in its tail.", "The rest of the states lies in shells that aren't named, such as most elements' outer s, or in no orbital, as between the atoms. Most metals' empty p shells aren't projected on, so their neighbours' counts and shares take in part of that weight.", "The d shell of La is wide enough to take in part of the neighbours' states, so its weight in the filled states and at the Fermi level can be too high.", "The f shell of La is empty in the free atom, so its count is mixed in from other states, and its weight in the filled states and at the Fermi level depends much on the projection.", "These states are calculated without spin–orbit coupling, which would split In 5p.", "The remaining notes are on the crystal's structure and ground state.", "r²SCAN can give a metal moments that are too large, or that the real one lacks, and can choose the wrong order."], "values": {"filled_shells": {"La 5d": {"electrons_per_atom": 2.2, "centre_eV": -1.45, "lower_mark_eV": -3.9, "upper_mark_eV": -0.4}, "La 4f": {"electrons_per_atom": 0.1, "centre_eV": -1.07, "lower_mark_eV": -2.6, "upper_mark_eV": -0.3}, "Co 3d": {"electrons_per_atom": 7.8, "centre_eV": -1.85, "lower_mark_eV": -2.6, "upper_mark_eV": -1.0}, "In 5s": {"electrons_per_atom": 1.2, "centre_eV": -5.38, "lower_mark_eV": -5.7, "upper_mark_eV": -4.7}, "In 5p": {"electrons_per_atom": 2.2, "centre_eV": -1.36, "lower_mark_eV": -2.3, "upper_mark_eV": -0.5}}, "states_at_the_fermi_level_per_eV_per_atom": 0.34, "mean_states_per_eV_per_atom_in_ranges_from_the_fermi_level": {"−1.5 to 0 eV": 1.0, "−0.3 to 0 eV": 0.47, "0 to 0.3 eV": 0.96, "0 to 1.5 eV": 1.49}, "shares_at_the_fermi_level_percent": {"La 5d": 62, "In 5p": 15, "La 4f": 9, "Co 3d": 6, "In 5s": 1, "the rest": 7}, "states_at_the_fermi_level_per_eV_per_atom_of_its_element": {"La 5d": 0.31, "La 4f": 0.047, "Co 3d": 0.24, "In 5s": 0.011, "In 5p": 0.2}}, "structure": {"cell": {"a": 11.003, "c": 7.167}, "sites": [["La", "2a", 0, 0, 0], ["La", "2b", "1/3", "2/3", 0.1152], ["La", "6c", 0.1775, 0.8225, 0.7777], ["La", "6c", 0.4633, 0.5367, 0.5208], ["Co", "2b", "1/3", "2/3", 0.7153], ["In", "6c", 0.1645, 0.8355, 0.259]], "relaxed_in": "r²SCAN", "starting_structure": "a guess, made by putting other elements into another crystal's structure, and relaxing or resizing it with learned potentials"}, "ground_state": {"method": "r²SCAN", "program": "our DFT code", "energy_above_hull_meV_per_atom": 0, "magnetic_order": "antiferromagnetic"}, "notes_on_the_results": {"notes": ["Within 1.5 eV of the Fermi level the density of states, per eV and atom and averaged over about 0.1 eV, is highest (2.43) at the upper end of that range. Within 1.5 eV of the Fermi level it is lowest (0.31) at −0.05 eV."]}, "run_times": {"this_property": ["Our DFT code, r²SCAN single point with density of states (24 atoms, 80 k-points, 441-point k-mesh for the density of states, spin-polarised): 15 min on 16 vCPUs (Intel Xeon)."]}}